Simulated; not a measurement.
{"material": "Fm-3m CdO(100) on F-43m GaN(110)", "family": "junctions of semiconductors and insulators", "design": {"substrate": "GaN F-43m", "film": "CdO", "fit": 1}, "method": "One abrupt interface between two stoichiometric slabs in vacuum, at 0 K, with the film strained to the substrate. Indices are on the axes of each space group's standard setting. Each crystal was relaxed beforehand in r²SCAN+rVV10 in VASP. The learned potential PET-MAD ranked its faces and endings, and with D3 chose the arrangement, and but for magnetic metals and some other magnets set the film's thinning and inner displacements and each slab's far face, which DFT holds as they are. r²SCAN+rVV10 in our DFT code (PAW, 480 eV, dipole correction) relaxed up to 6 Å on each side of the interface, and the same atoms of each slab alone, for up to three pairs of endings. The values are those of the pair with the highest work of separation less the cost of its two cuts, which is the potential's less what the bare slabs gain in DFT. Band edges are those of the unstrained bulk crystals in HSE06, plus any spin–orbit shift from r²SCAN in VASP, lined up by the atoms' potentials in each slab's middle, and followed to the interface along any field there.", "check_against_measurements": {"summary": "The valence offsets were compared with published measurements on 103 pairs, whatever face was measured, and the conduction offsets on 40, many of them derived from measured gaps. They were 0.91 and 0.93 eV off (root mean square). Half of the valence offsets were within 0.38 eV, but 19 missed by over 1 eV, and the worst by 3.9 eV. Sorted afterwards, those with a face that is said to be made neutral by a partly filled plane, or with a warning of a field, did no better than predicting no change, and those with a gap of over 6 eV were about 1.2 eV off. The work and the dipole are unchecked. About a fifth of the library was added after this comparison: most of its magnets, ordered alloys and semimetals, every crystal of over 24 atoms, and those with Pr, Nd or a noble gas.", "properties": {"valence offset": {"bar": "missed, with a mean error in a change of 0.92 eV, against a bar of 0.35 and 1.76 for predicting no change", "least_change_taken_as_resolved": "0.95 eV"}, "conduction offset": {"bar": "missed, with a mean error in a change of 0.70 eV, against a bar of 0.35 and 1.42 for predicting no change", "least_change_taken_as_resolved": "0.95 eV"}}}, "known_limit": "Our DFT code often warns that a k-mesh, which is shifted off Γ, lacks the crystal's symmetry. For 107 bulk crystals with that warning, the HSE06 gaps were within 0.1 eV of VASP's. Its effect on the slabs is untested.", "warnings": ["Nothing tests how far the two crystals would react in time, or whether this interface could be grown. Other faces, endings or oxygen contents can give very different values."], "caution": "Some of these results are doubtful; see the notes after them.", "substrate": {"formula": "GaN", "space_group": "F-43m", "lattice_lengths_A": [4.497, 4.497, 4.497], "face": "(110)", "cells_in_the_ending": 1, "outer_planes_before_relaxing": "GaN, GaN at 1.6 Å", "on_the_relaxed_bare_face": "each element's outermost atom lies at a depth of 0.0 Å for N and 0.2 Å for Ga", "hse06_gap_eV": 3.0, "r2scan_rvv10_gap_without_spin_orbit_coupling_eV": 2.14, "spin_orbit_coupling_included": true, "bare_ionisation_energy_eV": 6.67, "bare_electron_affinity_eV": 3.66}, "film": {"formula": "CdO", "space_group": "Fm-3m", "lattice_lengths_A": [4.706, 4.706, 4.706], "face": "(100)", "cells_in_the_ending": 1, "outer_planes_before_relaxing": "CdO, CdO at 2.4 Å", "on_the_relaxed_bare_face": "each element's outermost atom lies at a depth of 0.0 Å for O and 0.0 Å for Cd", "note": "The lattice lengths are the unstrained crystal's, and the bare levels the strained film's.", "hse06_gap_eV": 0.88, "r2scan_rvv10_gap_without_spin_orbit_coupling_eV": 0.06, "spin_orbit_coupling_included": true, "bare_ionisation_energy_eV": 5.73, "bare_electron_affinity_eV": 4.85}, "fit": "4 cells of CdO(100) on 3 of GaN(110), with [001] along [001], in 42.9 Å² and 152 atoms; the film is strained by +1.4% and −4.4% in the plane and +2.1% along its normal", "values": {"valence_offset_eV": -0.53, "conduction_offset_eV": -2.66, "work_of_separation_J_per_m2": 1.07, "shortest_distance_across_A": 2.01, "interface_dipole_eV": -1.47, "alignment": "staggered (type II), with the lower conduction edge in CdO and the higher valence edge in GaN"}, "standard_errors": {"valence_offset_eV": 0.2, "conduction_offset_eV": 0.2, "interface_dipole_eV": 0.2}, "definitions": {"valence_offset_eV": "The film's valence edge less the substrate's.", "conduction_offset_eV": "The film's conduction edge less the substrate's.", "work_of_separation_J_per_m2": "The energy to part the interface into two relaxed slabs, with the film still strained.", "shortest_distance_across_A": "The shortest distance between an atom of the substrate and one of the film.", "interface_dipole_eV": "How far joining raises the film's levels against the substrate's, from where a common vacuum level puts them.", "standard_errors": "Rough allowances for tied endings, a field in a slab, charge in r²SCAN's bands or a semimetal's gap on the k-mesh. They aren't statistical, and leave out the method's own error."}, "search": ["the learned potential PET-MAD, with D3's dispersion, relaxed 32 placings, and has a work of separation of 1.06 J/m² for this one", "GaN ends, before relaxing and in one cell of its face, in GaN, GaN at 1.6 Å", "CdO ends, before relaxing and in one cell of its face, in CdO, CdO at 2.4 Å"], "other_endings": [], "bonding": "shortest distance across 2.01 Å (O–Ga, the film's atom first); contacts within 1.17 times their covalent radii and 0.7 Å of both atoms' shortest: O–Ga 4.7 per nm² at 2.01 Å, Cd–N 4.7 per nm² at 2.41–2.42 Å, Cd–Ga 2.3 per nm² at 2.86 Å", "structure": {"cell_A": [[0.0, 4.497, 0.0], [-9.539, 0.0, 0.0], [0.0, 0.0, 56.0]], "symbols": "Ga N Ga N Ga N Ga N Ga N Ga N Ga N Ga N Ga N Ga N Ga N Ga N Ga N Ga N Ga N Ga N Ga N Ga N Ga N Ga N Ga N Ga N Ga N Ga N Ga N Ga N Ga N Ga N Ga N Ga N Ga N Ga N Ga N Ga N Ga N Ga N Cd O Cd O Cd O Cd O Cd O Cd O Cd O Cd O Cd O Cd O Cd O Cd O Cd O Cd O Cd O Cd O Cd O Cd O Cd O Cd O Cd O Cd O Cd O Cd O Cd O Cd O Cd O Cd O Cd O Cd O Cd O Cd O Cd O Cd O Cd O Cd O Cd O Cd O Cd O Cd O", "substrate_atoms": 72, "positions_from_the_learned_potential_A": [[-4.77, 2.47, 7.5], [-3.18, 3.36, 7.27], [-6.36, 0.02, 8.83], [-4.77, 1.12, 8.87], [-4.77, 2.26, 10.48], [-6.36, 3.38, 10.45], [-6.36, 0.0, 12.05], [-4.77, 1.12, 12.05], [-4.77, 2.25, 13.64], [-6.36, 3.37, 13.64], [-3.18, 0.0, 15.23], [-4.77, 1.12, 15.23], [-4.77, 2.25, 16.82], [-3.18, 3.37, 16.82], [-6.36, 0.0, 18.41], [-4.77, 1.12, 18.41], [-4.77, 2.25, 20.01], [-6.36, 3.38, 19.99], [-6.35, 4.49, 21.61], [-4.77, 1.12, 21.58], [-4.77, 2.18, 23.27], [-6.35, 3.33, 23.18], [-6.43, 0.01, 24.74], [-4.77, 0.94, 24.71], [-1.59, 2.47, 7.5], [-9.54, 3.36, 7.27], [-3.18, 0.02, 8.83], [-1.59, 1.12, 8.87], [-1.59, 2.26, 10.48], [-3.18, 3.38, 10.45], [-3.18, 0.0, 12.05], [-1.59, 1.12, 12.05], [-1.59, 2.25, 13.64], [-3.18, 3.37, 13.64], [-0.0, 0.0, 15.23], [-1.59, 1.12, 15.23], [-1.59, 2.25, 16.82], [-0.0, 3.37, 16.82], [-3.18, 0.0, 18.41], [-1.59, 1.12, 18.41], [-1.6, 2.25, 19.99], [-3.18, 3.38, 19.99], [-3.2, 4.49, 21.61], [-1.59, 1.12, 21.56], [-1.61, 2.28, 23.15], [-3.19, 3.33, 23.18], [-3.12, 0.01, 24.74], [-1.61, 1.17, 24.69], [-7.95, 2.47, 7.5], [-6.36, 3.36, 7.27], [-9.54, 0.02, 8.83], [-7.95, 1.12, 8.87], [-7.95, 2.26, 10.48], [-9.54, 3.38, 10.45], [0.0, 0.0, 12.05], [-7.95, 1.12, 12.05], [-7.95, 2.25, 13.64], [0.0, 3.37, 13.64], [-6.36, 0.0, 15.23], [-7.95, 1.12, 15.23], [-7.95, 2.25, 16.82], [-6.36, 3.37, 16.82], [0.0, 0.0, 18.41], [-7.95, 1.12, 18.41], [-7.94, 2.25, 19.99], [-0.0, 3.36, 19.97], [-0.0, 0.02, 21.52], [-7.95, 1.12, 21.56], [-7.94, 2.28, 23.15], [-0.0, 3.39, 23.11], [-0.0, 0.28, 24.44], [-7.94, 1.16, 24.69], [-9.53, 1.78, 48.73], [-9.53, 4.02, 48.73], [-9.53, 4.03, 46.36], [-9.53, 1.78, 46.35], [-9.53, 1.78, 43.98], [-9.53, 4.03, 43.98], [-9.53, 4.03, 41.58], [-9.53, 1.78, 41.58], [-9.53, 1.78, 39.18], [-9.53, 4.03, 39.18], [-9.53, 4.03, 36.77], [-9.53, 1.78, 36.77], [-9.53, 1.78, 34.37], [-9.53, 4.03, 34.37], [-9.53, 4.03, 31.97], [-9.53, 1.78, 31.97], [-9.53, 1.78, 29.6], [-9.53, 4.03, 29.51], [-9.5, 4.03, 27.25], [-9.53, 1.79, 27.32], [-4.76, 1.78, 48.73], [-4.76, 4.02, 48.73], [-4.76, 4.03, 46.36], [-4.76, 1.78, 46.35], [-4.76, 1.78, 43.98], [-4.76, 4.03, 43.98], [-4.76, 4.03, 41.58], [-4.76, 1.78, 41.58], [-4.76, 1.78, 39.18], [-4.76, 4.03, 39.18], [-4.76, 4.03, 36.77], [-4.76, 1.78, 36.77], [-4.76, 1.78, 34.37], [-4.76, 4.03, 34.37], [-4.76, 4.03, 31.97], [-4.76, 1.78, 31.97], [-4.76, 1.78, 29.63], [-4.76, 4.03, 29.64], [-4.77, 4.04, 27.29], [-4.77, 1.8, 27.43], [-2.37, 4.02, 48.73], [-2.38, 1.78, 48.73], [-2.38, 1.78, 46.36], [-2.38, 4.03, 46.35], [-2.38, 4.03, 43.98], [-2.38, 1.78, 43.98], [-2.38, 1.78, 41.58], [-2.38, 4.03, 41.58], [-2.38, 4.03, 39.18], [-2.38, 1.78, 39.18], [-2.38, 1.78, 36.77], [-2.38, 4.03, 36.77], [-2.38, 4.03, 34.37], [-2.38, 1.78, 34.37], [-2.38, 1.78, 31.97], [-2.38, 4.03, 31.97], [-2.39, 4.02, 29.62], [-2.34, 1.77, 29.48], [-2.36, 1.78, 26.95], [-2.61, 3.96, 26.57], [-7.14, 4.02, 48.73], [-7.15, 1.78, 48.73], [-7.14, 1.78, 46.36], [-7.15, 4.03, 46.35], [-7.14, 4.03, 43.98], [-7.14, 1.78, 43.98], [-7.14, 1.78, 41.58], [-7.14, 4.03, 41.58], [-7.14, 4.03, 39.18], [-7.14, 1.78, 39.18], [-7.14, 1.78, 36.77], [-7.14, 4.03, 36.77], [-7.14, 4.03, 34.37], [-7.14, 1.78, 34.37], [-7.14, 1.78, 31.97], [-7.14, 4.03, 31.97], [-7.13, 4.02, 29.63], [-7.18, 1.77, 29.48], [-7.14, 1.78, 26.96], [-6.93, 3.96, 26.58]], "relaxed_positions_A": [[-4.77, 2.47, 7.5], [-3.18, 3.36, 7.27], [-6.36, 0.02, 8.83], [-4.77, 1.12, 8.87], [-4.77, 2.26, 10.48], [-6.36, 3.38, 10.45], [-6.36, 0.0, 12.05], [-4.77, 1.12, 12.05], [-4.77, 2.25, 13.64], [-6.36, 3.37, 13.64], [-3.18, 0.0, 15.23], [-4.77, 1.12, 15.23], [-4.77, 2.25, 16.82], [-3.18, 3.37, 16.82], [-6.36, 0.0, 18.41], [-4.77, 1.12, 18.41], [-4.77, 2.24, 20.01], [-6.36, 3.37, 20.0], [-6.34, 4.49, 21.6], [-4.77, 1.12, 21.59], [-4.77, 2.18, 23.27], [-6.35, 3.33, 23.19], [-6.42, 0.01, 24.72], [-4.77, 0.95, 24.74], [-1.59, 2.47, 7.5], [-9.54, 3.36, 7.27], [-3.18, 0.02, 8.83], [-1.59, 1.12, 8.87], [-1.59, 2.26, 10.48], [-3.18, 3.38, 10.45], [-3.18, 0.0, 12.05], [-1.59, 1.12, 12.05], [-1.59, 2.25, 13.64], [-3.18, 3.37, 13.64], [0.0, 0.0, 15.23], [-1.59, 1.12, 15.23], [-1.59, 2.25, 16.82], [0.0, 3.37, 16.82], [-3.18, 0.0, 18.41], [-1.59, 1.12, 18.41], [-1.6, 2.25, 19.99], [-3.18, 3.37, 20.0], [-3.2, 4.49, 21.6], [-1.6, 1.12, 21.56], [-1.6, 2.28, 23.15], [-3.19, 3.33, 23.19], [-3.12, 0.02, 24.73], [-1.61, 1.17, 24.7], [-7.95, 2.47, 7.5], [-6.36, 3.36, 7.27], [-9.54, 0.02, 8.83], [-7.95, 1.12, 8.87], [-7.95, 2.26, 10.48], [-9.54, 3.38, 10.45], [0.0, 0.0, 12.05], [-7.95, 1.12, 12.05], [-7.95, 2.25, 13.64], [0.0, 3.37, 13.64], [-6.36, 0.0, 15.23], [-7.95, 1.12, 15.23], [-7.95, 2.25, 16.82], [-6.36, 3.37, 16.82], [0.0, 0.0, 18.41], [-7.95, 1.12, 18.41], [-7.94, 2.25, 19.99], [-0.0, 3.36, 19.98], [-0.0, 0.02, 21.52], [-7.95, 1.12, 21.56], [-7.94, 2.28, 23.15], [-0.0, 3.4, 23.14], [-0.0, 0.29, 24.45], [-7.93, 1.17, 24.7], [-9.53, 1.79, 48.71], [-9.53, 4.04, 48.71], [-9.53, 4.04, 46.35], [-9.53, 1.8, 46.34], [-9.53, 1.79, 43.97], [-9.53, 4.04, 43.97], [-9.53, 4.04, 41.57], [-9.53, 1.79, 41.57], [-9.53, 1.79, 39.16], [-9.53, 4.04, 39.16], [-9.53, 4.04, 36.76], [-9.53, 1.79, 36.76], [-9.53, 1.79, 34.36], [-9.53, 4.04, 34.36], [-9.53, 4.04, 31.95], [-9.53, 1.79, 31.95], [-9.53, 1.8, 29.59], [-9.53, 4.05, 29.5], [-9.51, 4.04, 27.21], [-9.53, 1.81, 27.32], [-4.76, 1.79, 48.71], [-4.76, 4.04, 48.71], [-4.76, 4.04, 46.35], [-4.76, 1.8, 46.34], [-4.76, 1.79, 43.97], [-4.76, 4.04, 43.97], [-4.76, 4.04, 41.57], [-4.76, 1.79, 41.57], [-4.76, 1.79, 39.16], [-4.76, 4.04, 39.16], [-4.76, 4.04, 36.76], [-4.76, 1.79, 36.76], [-4.76, 1.79, 34.36], [-4.76, 4.04, 34.36], [-4.76, 4.04, 31.95], [-4.76, 1.79, 31.95], [-4.76, 1.8, 29.62], [-4.76, 4.05, 29.65], [-4.77, 4.06, 27.29], [-4.77, 1.82, 27.44], [-2.37, 4.04, 48.71], [-2.37, 1.79, 48.71], [-2.37, 1.79, 46.35], [-2.38, 4.05, 46.34], [-2.37, 4.04, 43.97], [-2.37, 1.79, 43.97], [-2.37, 1.79, 41.57], [-2.37, 4.04, 41.57], [-2.37, 4.04, 39.16], [-2.37, 1.79, 39.16], [-2.37, 1.79, 36.76], [-2.37, 4.04, 36.76], [-2.37, 4.04, 34.36], [-2.37, 1.79, 34.36], [-2.37, 1.79, 31.95], [-2.37, 4.04, 31.95], [-2.39, 4.04, 29.58], [-2.34, 1.79, 29.52], [-2.37, 1.79, 26.91], [-2.61, 3.98, 26.59], [-7.14, 4.04, 48.71], [-7.14, 1.79, 48.71], [-7.14, 1.79, 46.35], [-7.14, 4.05, 46.34], [-7.14, 4.04, 43.97], [-7.14, 1.79, 43.97], [-7.14, 1.79, 41.57], [-7.14, 4.04, 41.57], [-7.14, 4.04, 39.16], [-7.14, 1.79, 39.16], [-7.14, 1.79, 36.76], [-7.14, 4.04, 36.76], [-7.14, 4.04, 34.36], [-7.14, 1.79, 34.36], [-7.14, 1.79, 31.95], [-7.14, 4.04, 31.95], [-7.12, 4.04, 29.59], [-7.18, 1.79, 29.52], [-7.14, 1.79, 26.91], [-6.94, 3.98, 26.6]], "largest_force_eV_per_A": 0.044}, "notes_on_the_results": {"warnings": ["The slab of CdO carries a field, by which its levels are put 0.15 eV lower at the interface than in its middle. The values are less sure for that.", "r²SCAN all but closes CdO's gap, so its edges are less sure.", "In r²SCAN's narrower gaps the two crystals' bands overlap, so charge that passes between them may make the offsets too small."]}, "run_times": ["structure search with the learned potential PET-MAD and D3 (152 atoms): 250 s on 16 vCPUs (AMD EPYC).", "r²SCAN+rVV10 potentials and edges of a bulk crystal in our DFT code, 2 runs (2 atoms): 6 s each on 16 vCPUs (AMD EPYC).", "HSE06 band edges of a bulk crystal in our DFT code, 2 runs (2 atoms): 4 to 5 s each on 16 vCPUs (AMD EPYC).", "r²SCAN+rVV10 relaxation of a slab in our DFT code, 3 runs (72 to 152 atoms): 60 to 423 s each on 16 vCPUs (Intel Xeon).", "r²SCAN+rVV10 single point of a slab in our DFT code, 3 runs (72 to 152 atoms): 39 to 244 s each on 16 vCPUs (Intel Xeon)."]}